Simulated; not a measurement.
{"formula": "Ca3Co(CN)3", "space_group": "P6_3/m", "property": "Bader charges", "method": {"name": "r²SCAN, with Bader's analysis of the density", "program": "our DFT code", "known_error": "In our tests on over 100 crystals, our DFT code's and VASP's mean charges of an element differed by 0.01 e in the median, and by about 0.3 e at most, in perchlorates, where our DFT code's match a calculation with all the electrons."}, "notes": ["A Bader charge is not an oxidation state: in a salt it's usually smaller, and in an alloy it also counts how the atoms share the space.", "Our own script averages the atoms' charges, and gives any maximum of the density on a bond between two like atoms of a non-metal or metalloid to those atoms.", "The remaining notes are on the crystal's structure and ground state.", "The gap in r²SCAN is typically 20 to 30% too narrow, by our tests."], "values": {"mean_charges_e": {"Ca": 1.53, "Co": 0.06, "C": 0.13, "N": -1.68}, "mean_basin_volumes_Å3": {"Ca": 13.4, "Co": 19.3, "C": 11.6, "N": 19.0}}, "structure": {"cell": {"a": 8.342, "c": 5.039}, "sites": [["Ca", "6h", 0.3622, 0.0591, 0.25], ["Co", "2c", "1/3", "2/3", 0.25], ["C", "6h", 0.1417, 0.6953, 0.25], ["N", "6h", 0.0161, 0.7328, 0.25]], "relaxed_in": "r²SCAN", "starting_structure": "a guess, made by putting other elements into another crystal's structure, and relaxing or resizing it with learned potentials"}, "ground_state": {"method": "r²SCAN", "program": "our DFT code", "energy_above_hull_meV_per_atom": 0, "magnetic_order": "none"}, "run_times": {"this_property": ["Our DFT code, r²SCAN single point with Bader charges (20 atoms, 200 k-points): 24 s on 4 vCPUs (AMD EPYC)."]}}